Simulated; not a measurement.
{"formula": "Y2NbIr3", "space_group": "P6_3/mmc", "property": "plasma frequency and Fermi velocity", "method": {"name": "r²SCAN", "program": "The DFT code and BoltzTraP2 26.3.1", "known_error": "In our tests on 28 metals, its plasma frequencies missed the measured ones by 13% in the median and were mostly too high, most of all in the magnets Fe and FeSn, at 1.7 and 2.6 times the measured."}, "notes": ["BoltzTraP2 interpolated the bands from 3400 irreducible k-points. The sums over the Fermi surface are at 300 K, without spin–orbit coupling. The plasma frequency is Drude's, unscreened. All electrons are taken to have one mean free path λ, which isn't calculated. Correlations that make electrons heavier are left out."], "values": {"plasma_frequency_eV": 3.5, "rms_fermi_velocity_1e5_m_per_s": 3.68, "resistivity_times_mean_free_path_1e-16_ohm_m2": 15.8, "lowest_plasma_frequency_eV": 3.39, "highest_plasma_frequency_eV": 3.71, "resistivity_times_mean_free_path_along_best_axis_1e-16_ohm_m2": 14.8, "resistivity_times_mean_free_path_along_worst_axis_1e-16_ohm_m2": 16.3}, "structure": {"cell": {"a": 5.607, "c": 8.258}, "sites": [["Y", "4f", "1/3", "2/3", 0.0629], ["Nb", "2a", 0, 0, 0], ["Ir", "6h", 0.8274, 0.6548, 0.25]], "relaxed_in": "r²SCAN", "starting_structure": "a guess, made by putting other elements into another crystal's structure, and relaxing or resizing it with learned potentials"}, "ground_state": {"method": "r²SCAN", "program": "dft", "energy_above_hull_meV_per_atom": 0, "magnetic_order": "none"}, "notes_on_the_results": {"notes": ["The plasma frequency is 3.39 eV in the ab plane and 3.71 along c, with a root mean square of 3.50. On their own k-mesh, these sums have 0.65 states per eV and atom at the Fermi level.", "The resistivity times λ is 16.3 × 10⁻¹⁶ Ω m² in the ab plane and 14.8 along c, with a harmonic mean of 15.8."]}, "run_times": {"this_property": ["r²SCAN single point with band energies (12 atoms, 245 k-points, bands at 48 k-points): 22 s on 4 vCPUs (AMD EPYC).", "r²SCAN single point with band energies, 14 runs (12 atoms, 245 k-points): from 9 s (bands at 95 k-points) to 32 s (bands at 850 k-points) on 16 vCPUs (AMD EPYC), summing to 5.1 min.", "BoltzTraP2, band interpolation and Boltzmann transport, 5 runs (12 atoms, 8 bands): from 4 s (198 irreducible k-points) to 18 s (1,296 irreducible k-points) on 4 vCPUs (AMD EPYC), summing to 38 s.", "BoltzTraP2, band interpolation and Boltzmann transport (12 atoms, 8 bands, 3,400 irreducible k-points): 72 s on 32 vCPUs (AMD EPYC).", "Together these used 2.1 vCPU-hours."]}}